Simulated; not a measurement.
{"material": "P6₃/mmc MoTe₂(0001) on Amm2 La₄O₄Se₃(110)", "family": "junctions of semiconductors and insulators", "design": {"substrate": "La4O4Se3", "film": "MoTe2", "fit": 1}, "method": "One abrupt interface between two stoichiometric slabs in vacuum, at 0 K, with the film strained to the substrate. Indices are on the axes of each space group's standard setting. Each crystal was relaxed beforehand in r²SCAN+rVV10 in VASP. The learned potential PET-MAD ranked its faces and endings, and with D3 chose the arrangement, and but for magnetic metals and some other magnets set the film's thinning and inner displacements and each slab's far face, which DFT holds as they are. r²SCAN+rVV10 in our DFT code (PAW, 480 eV, dipole correction) relaxed up to 6 Å on each side of the interface, and the same atoms of each slab alone, for up to three pairs of endings. The values are those of the pair with the highest work of separation less the cost of its two cuts, which is the potential's less what the bare slabs gain in DFT. Band edges are those of the unstrained bulk crystals in HSE06, plus any spin–orbit shift from r²SCAN in VASP, lined up by the atoms' potentials in each slab's middle, and followed to the interface along any field there.", "check_against_measurements": {"summary": "The valence offsets were compared with published measurements on 103 pairs, whatever face was measured, and the conduction offsets on 40, many of them derived from measured gaps. They were 0.91 and 0.93 eV off (root mean square). Half of the valence offsets were within 0.38 eV, but 19 missed by over 1 eV, and the worst by 3.9 eV. Sorted afterwards, those with a face that is said to be made neutral by a partly filled plane, or with a warning of a field, did no better than predicting no change, and those with a gap of over 6 eV were about 1.2 eV off. The work and the dipole are unchecked. About a fifth of the library was added after this comparison: most of its magnets, ordered alloys and semimetals, every crystal of over 24 atoms, and those with Pr, Nd or a noble gas.", "properties": {"valence offset": {"bar": "missed, with a mean error in a change of 0.92 eV, against a bar of 0.35 and 1.76 for predicting no change", "least_change_taken_as_resolved": "0.95 eV"}, "conduction offset": {"bar": "missed, with a mean error in a change of 0.70 eV, against a bar of 0.35 and 1.42 for predicting no change", "least_change_taken_as_resolved": "0.95 eV"}}}, "known_limit": "Our DFT code often warns that a k-mesh, which is shifted off Γ, lacks the crystal's symmetry. For 107 bulk crystals with that warning, the HSE06 gaps were within 0.1 eV of VASP's. Its effect on the slabs is untested.", "warnings": ["Nothing tests how far the two crystals would react in time, or whether this interface could be grown. Other faces, endings or oxygen contents can give very different values."], "caution": "Some of these results are doubtful; see the notes after them.", "substrate": {"formula": "La4O4Se3", "space_group": "Amm2", "lattice_lengths_A": [8.534, 4.092, 13.157], "face": "(110)", "cells_in_the_ending": 1, "outer_planes_before_relaxing": "LaO, Se at 0.4 Å, La₂O₂Se at 0.9 Å, Se at 1.5 Å (the cut goes through a plane of La₂O₂, and leaves it partly filled, with LaO)", "on_the_relaxed_bare_face": "each element's outermost atom lies at a depth of 0.0 Å for Se, 0.1 Å for O and 0.3 Å for La", "hse06_gap_eV": 2.23, "r2scan_rvv10_gap_without_spin_orbit_coupling_eV": 1.81, "spin_orbit_coupling_included": true, "bare_ionisation_energy_eV": 4.58, "bare_electron_affinity_eV": 2.35}, "film": {"formula": "MoTe2", "space_group": "P6_3/mmc", "lattice_lengths_A": [3.546, 3.546, 14.239], "face": "(0001)", "cells_in_the_ending": 1, "outer_planes_before_relaxing": "Te, Mo at 1.8 Å", "on_the_relaxed_bare_face": "each element's outermost atom lies at a depth of 0.0 Å for Te and 1.8 Å for Mo", "note": "The lattice lengths are the unstrained crystal's, and the bare levels the strained film's.", "hse06_gap_eV": 1.21, "r2scan_rvv10_gap_without_spin_orbit_coupling_eV": 0.9, "spin_orbit_coupling_included": true, "bare_ionisation_energy_eV": 5.19, "bare_electron_affinity_eV": 3.98}, "fit": "11 cells of MoTe₂(0001) on 1 of La₄O₄Se₃(110), with [5-4-10] along [1-10], in 124.5 Å² and 242 atoms; the film is strained by +4.9% and −0.9% in the plane and −1.2% along its normal", "values": {"valence_offset_eV": -0.19, "conduction_offset_eV": -1.21, "work_of_separation_J_per_m2": 0.46, "shortest_distance_across_A": 3.1, "interface_dipole_eV": 0.42, "alignment": "staggered (type II), with the lower conduction edge in MoTe₂ and the higher valence edge in La₄O₄Se₃"}, "standard_errors": {}, "definitions": {"valence_offset_eV": "The film's valence edge less the substrate's.", "conduction_offset_eV": "The film's conduction edge less the substrate's.", "work_of_separation_J_per_m2": "The energy to part the interface into two relaxed slabs, with the film still strained.", "shortest_distance_across_A": "The shortest distance between an atom of the substrate and one of the film.", "interface_dipole_eV": "How far joining raises the film's levels against the substrate's, from where a common vacuum level puts them."}, "search": ["the learned potential PET-MAD, with D3's dispersion, relaxed 32 placings, and has a work of separation of 0.54 J/m² for this one", "La₄O₄Se₃ ends, before relaxing and in one cell of its face, in LaO, Se at 0.4 Å, La₂O₂Se at 0.9 Å, Se at 1.5 Å (the cut goes through a plane of La₂O₂, and leaves it partly filled, with LaO)", "MoTe₂ ends, before relaxing and in one cell of its face, in Te, Mo at 1.8 Å"], "other_endings": [], "bonding": "shortest distance across 3.10 Å (Te–O, the film's atom first); contacts within 1.17 times their covalent radii and 0.7 Å of both atoms' shortest: Te–La 5.6 per nm² at 3.38–3.93 Å", "structure": {"cell_A": [[9.465, 0.0, 0.0], [0.0, 13.157, 0.0], [0.0, 0.0, 60.48]], "symbols": "O La Se La La O O Se Se La O O La Se La La O O Se Se La O O La Se La La O O Se Se La O O La Se La La O O Se Se La O O La Se La La O O Se Se La O O La Se La La O O Se Se La O O La Se La La O O Se Se La O O La Se La La O O Se Se La O O La Se La La O O Se Se La O O La Se La La O O Se Se La O Te Mo Te Te Mo Te Te Mo Te Te Mo Te Te Mo Te Te Mo Te Te Mo Te Te Mo Te Te Mo Te Te Mo Te Te Mo Te Te Mo Te Te Mo Te Te Mo Te Te Mo Te Te Mo Te Te Mo Te Te Mo Te Te Mo Te Te Mo Te Te Mo Te Te Mo Te Te Mo Te Te Mo Te Te Mo Te Te Mo Te Te Mo Te Te Mo Te Te Mo Te Te Mo Te Te Mo Te Te Mo Te Te Mo Te Te Mo Te Te Mo Te Te Mo Te Te Mo Te Te Mo Te Te Mo Te Te Mo Te Te Mo Te Te Mo Te Te Mo Te Te Mo Te", "substrate_atoms": 110, "positions_from_the_learned_potential_A": [[7.81, 1.24, 7.84], [3.29, 2.44, 8.01], [8.0, 4.89, 7.69], [1.1, 6.61, 8.84], [6.4, 0.03, 8.7], [1.55, 1.46, 8.62], [5.75, 8.11, 8.82], [1.88, 10.69, 8.61], [5.86, 4.38, 8.73], [8.92, 2.4, 9.36], [9.07, 7.75, 9.66], [4.27, 1.09, 9.35], [4.16, 9.13, 9.77], [8.41, 11.26, 9.85], [2.22, 13.11, 10.4], [6.93, 6.92, 10.21], [2.3, 7.63, 10.38], [7.05, 1.35, 10.52], [2.72, 4.25, 10.2], [6.17, 11.2, 11.0], [0.5, 9.07, 11.36], [0.47, 1.21, 11.34], [5.06, 7.72, 11.51], [5.14, 2.4, 11.43], [9.19, 4.72, 11.66], [3.24, 6.55, 12.35], [8.02, 0.18, 12.33], [3.27, 1.16, 12.21], [7.98, 8.14, 12.33], [3.3, 10.73, 12.37], [6.94, 4.67, 12.74], [1.44, 2.43, 13.14], [1.4, 7.76, 13.19], [6.03, 1.18, 13.24], [5.98, 9.02, 13.26], [0.55, 11.29, 13.6], [4.16, 13.16, 14.13], [8.89, 6.82, 14.13], [4.16, 7.72, 14.13], [8.89, 1.53, 14.13], [4.16, 4.08, 14.13], [7.77, 11.29, 14.67], [2.34, 9.02, 15.01], [2.28, 1.18, 15.03], [6.92, 7.76, 15.08], [6.86, 2.44, 15.11], [1.43, 4.71, 15.44], [5.04, 6.58, 15.98], [0.31, 0.24, 15.98], [5.04, 1.14, 15.98], [0.31, 8.11, 15.98], [5.04, 10.66, 15.98], [8.65, 4.71, 16.52], [3.22, 2.44, 16.85], [3.17, 7.76, 16.88], [7.8, 1.18, 16.93], [7.75, 9.02, 16.95], [2.32, 11.29, 17.29], [5.93, 13.16, 17.82], [1.19, 6.82, 17.82], [5.93, 7.72, 17.82], [1.19, 1.53, 17.82], [5.93, 4.08, 17.82], [0.07, 11.29, 18.36], [4.11, 9.02, 18.7], [4.05, 1.18, 18.72], [8.69, 7.76, 18.77], [8.63, 2.44, 18.8], [3.2, 4.71, 19.13], [6.81, 6.58, 19.67], [2.08, 0.24, 19.67], [6.81, 1.14, 19.67], [2.08, 8.11, 19.67], [6.81, 10.66, 19.67], [0.96, 4.71, 20.21], [4.97, 2.44, 20.54], [4.94, 7.75, 20.54], [0.09, 1.19, 20.61], [0.07, 9.01, 20.66], [4.1, 11.28, 20.98], [7.69, 13.15, 21.5], [2.96, 6.76, 21.48], [7.71, 7.73, 21.55], [2.96, 1.57, 21.47], [7.67, 4.13, 21.41], [1.85, 11.29, 22.04], [5.85, 8.97, 22.38], [5.87, 1.19, 22.31], [1.02, 7.74, 22.41], [0.94, 2.49, 22.48], [4.89, 4.69, 22.82], [8.7, 6.5, 23.37], [3.94, 0.36, 23.54], [8.55, 1.06, 23.43], [3.9, 7.98, 23.26], [8.51, 10.81, 23.53], [2.67, 4.68, 23.96], [6.7, 2.54, 24.12], [6.67, 7.69, 24.34], [1.79, 1.12, 24.14], [1.94, 8.99, 24.34], [5.39, 11.05, 24.81], [0.23, 0.13, 25.07], [4.58, 6.74, 25.16], [9.43, 7.91, 25.05], [5.07, 1.54, 25.01], [9.2, 3.95, 25.08], [3.21, 11.48, 25.81], [7.75, 9.03, 25.78], [3.06, 7.96, 25.91], [6.31, 1.72, 52.79], [4.9, 0.13, 51.02], [6.31, 1.72, 49.25], [4.94, 0.17, 45.86], [6.35, 1.76, 44.09], [4.94, 0.17, 42.31], [6.35, 1.75, 38.83], [4.93, 0.16, 37.06], [6.34, 1.75, 35.29], [4.96, 0.22, 31.9], [6.37, 1.78, 30.11], [4.96, 0.19, 28.34], [3.73, 4.11, 52.79], [2.32, 2.53, 51.02], [3.73, 4.11, 49.25], [2.36, 2.56, 45.86], [3.77, 4.15, 44.09], [2.36, 2.56, 42.31], [3.76, 4.14, 38.83], [2.35, 2.55, 37.06], [3.76, 4.14, 35.29], [2.37, 2.58, 31.91], [3.79, 4.13, 30.15], [2.39, 2.59, 28.32], [0.29, 2.91, 52.79], [8.34, 1.33, 51.02], [0.29, 2.91, 49.25], [8.38, 1.37, 45.86], [0.33, 2.95, 44.09], [8.38, 1.37, 42.31], [0.32, 2.94, 38.83], [8.37, 1.36, 37.06], [0.32, 2.94, 35.29], [8.4, 1.42, 31.91], [0.37, 2.98, 30.11], [8.42, 1.4, 28.35], [4.59, 7.7, 52.79], [3.18, 6.12, 51.02], [4.59, 7.7, 49.25], [3.22, 6.15, 45.86], [4.63, 7.74, 44.09], [3.22, 6.15, 42.31], [4.63, 7.73, 38.83], [3.21, 6.14, 37.06], [4.62, 7.73, 35.29], [3.22, 6.14, 31.93], [4.63, 7.73, 30.19], [3.24, 6.14, 28.42], [1.15, 6.5, 52.79], [9.2, 4.92, 51.02], [1.15, 6.5, 49.25], [9.24, 4.95, 45.86], [1.19, 6.54, 44.09], [9.24, 4.96, 42.31], [1.18, 6.53, 38.83], [9.23, 4.95, 37.06], [1.18, 6.53, 35.29], [9.26, 4.96, 31.91], [1.19, 6.55, 30.14], [9.27, 4.98, 28.37], [7.17, 5.31, 52.79], [5.76, 3.72, 51.02], [7.17, 5.31, 49.25], [5.8, 3.76, 45.86], [7.21, 5.34, 44.09], [5.8, 3.76, 42.31], [7.21, 5.34, 38.83], [5.79, 3.75, 37.06], [7.2, 5.34, 35.29], [5.82, 3.76, 31.91], [7.23, 5.32, 30.14], [5.81, 3.77, 28.33], [5.45, 11.29, 52.79], [4.04, 9.7, 51.02], [5.45, 11.29, 49.25], [4.08, 9.74, 45.86], [5.49, 11.33, 44.09], [4.08, 9.74, 42.31], [5.49, 11.32, 38.83], [4.07, 9.73, 37.06], [5.48, 11.32, 35.29], [4.09, 9.76, 31.93], [5.5, 11.37, 30.16], [4.13, 9.73, 28.42], [2.01, 10.09, 52.79], [0.59, 8.51, 51.02], [2.01, 10.09, 49.25], [0.64, 8.54, 45.86], [2.05, 10.13, 44.09], [0.64, 8.54, 42.31], [2.04, 10.12, 38.83], [0.63, 8.53, 37.06], [2.04, 10.12, 35.29], [0.65, 8.57, 31.89], [2.08, 10.17, 30.14], [0.7, 8.58, 28.37], [8.03, 8.9, 52.79], [6.62, 7.31, 51.02], [8.03, 8.89, 49.25], [6.66, 7.35, 45.86], [8.08, 8.93, 44.09], [6.66, 7.35, 42.31], [8.07, 8.92, 38.83], [6.65, 7.34, 37.06], [8.06, 8.92, 35.29], [6.71, 7.36, 31.9], [8.1, 8.97, 30.12], [6.65, 7.33, 28.43], [2.87, 0.52, 52.79], [1.46, 12.1, 51.02], [2.87, 0.52, 49.25], [1.5, 12.13, 45.86], [2.91, 0.56, 44.09], [1.5, 12.13, 42.31], [2.9, 0.55, 38.83], [1.49, 12.12, 37.06], [2.9, 0.55, 35.29], [1.53, 12.17, 31.9], [2.95, 0.61, 30.12], [1.52, 12.18, 28.39], [8.89, 12.48, 52.79], [7.48, 10.9, 51.02], [8.89, 12.48, 49.25], [7.52, 10.93, 45.86], [8.94, 12.52, 44.09], [7.52, 10.94, 42.31], [8.93, 12.51, 38.83], [7.51, 10.93, 37.06], [8.92, 12.51, 35.29], [7.54, 10.96, 31.91], [8.96, 12.58, 30.16], [7.54, 11.04, 28.42]], "relaxed_positions_A": [[7.81, 1.24, 7.84], [3.29, 2.44, 8.01], [8.0, 4.89, 7.69], [1.1, 6.61, 8.84], [6.4, 0.03, 8.7], [1.55, 1.46, 8.62], [5.75, 8.11, 8.82], [1.88, 10.69, 8.61], [5.86, 4.38, 8.73], [8.92, 2.4, 9.36], [9.07, 7.75, 9.66], [4.27, 1.09, 9.35], [4.16, 9.13, 9.77], [8.41, 11.26, 9.85], [2.22, 13.11, 10.4], [6.93, 6.92, 10.21], [2.3, 7.63, 10.38], [7.05, 1.35, 10.52], [2.72, 4.25, 10.2], [6.17, 11.2, 11.0], [0.5, 9.07, 11.36], [0.47, 1.21, 11.34], [5.06, 7.72, 11.51], [5.14, 2.4, 11.43], [9.19, 4.72, 11.66], [3.24, 6.55, 12.35], [8.02, 0.18, 12.33], [3.27, 1.16, 12.21], [7.98, 8.14, 12.33], [3.3, 10.73, 12.37], [6.94, 4.67, 12.74], [1.44, 2.43, 13.14], [1.4, 7.76, 13.19], [6.03, 1.18, 13.24], [5.98, 9.02, 13.26], [0.55, 11.29, 13.6], [4.16, 13.16, 14.13], [8.89, 6.82, 14.13], [4.16, 7.72, 14.13], [8.89, 1.53, 14.13], [4.16, 4.08, 14.13], [7.77, 11.29, 14.67], [2.34, 9.02, 15.01], [2.28, 1.18, 15.03], [6.92, 7.76, 15.08], [6.86, 2.44, 15.11], [1.43, 4.71, 15.44], [5.04, 6.58, 15.98], [0.31, 0.24, 15.98], [5.04, 1.14, 15.98], [0.31, 8.11, 15.98], [5.04, 10.66, 15.98], [8.65, 4.71, 16.52], [3.22, 2.44, 16.85], [3.17, 7.76, 16.88], [7.8, 1.18, 16.93], [7.75, 9.02, 16.95], [2.32, 11.29, 17.29], [5.93, 13.16, 17.82], [1.19, 6.82, 17.82], [5.93, 7.72, 17.82], [1.19, 1.53, 17.82], [5.93, 4.08, 17.82], [0.07, 11.29, 18.36], [4.11, 9.02, 18.7], [4.05, 1.18, 18.72], [8.69, 7.76, 18.77], [8.63, 2.44, 18.8], [3.2, 4.71, 19.13], [6.81, 6.58, 19.67], [2.08, 0.24, 19.67], [6.81, 1.14, 19.67], [2.08, 8.11, 19.67], [6.81, 10.66, 19.67], [0.96, 4.71, 20.21], [4.97, 2.44, 20.53], [4.95, 7.75, 20.56], [0.1, 1.19, 20.63], [0.07, 9.01, 20.65], [4.09, 11.28, 21.01], [7.69, 13.17, 21.5], [2.96, 6.76, 21.49], [7.71, 7.72, 21.57], [2.96, 1.58, 21.49], [7.67, 4.12, 21.46], [1.86, 11.31, 22.08], [5.85, 8.97, 22.37], [5.88, 1.19, 22.34], [1.03, 7.76, 22.43], [0.96, 2.49, 22.48], [4.83, 4.66, 22.85], [8.72, 6.52, 23.38], [3.95, 0.39, 23.54], [8.57, 1.07, 23.47], [3.91, 7.97, 23.29], [8.47, 10.79, 23.54], [2.61, 4.7, 24.0], [6.72, 2.55, 24.12], [6.69, 7.65, 24.38], [1.81, 1.14, 24.18], [1.97, 8.99, 24.34], [5.35, 11.05, 24.87], [0.27, 0.1, 25.07], [4.58, 6.72, 25.17], [9.45, 7.94, 25.09], [5.09, 1.57, 25.03], [9.17, 3.99, 25.18], [3.17, 11.51, 25.86], [7.75, 9.02, 25.78], [3.13, 8.01, 25.99], [6.3, 1.73, 52.94], [4.88, 0.15, 51.17], [6.3, 1.73, 49.4], [4.93, 0.18, 46.01], [6.34, 1.77, 44.24], [4.93, 0.18, 42.46], [6.33, 1.76, 38.98], [4.92, 0.17, 37.21], [6.33, 1.76, 35.44], [4.94, 0.21, 31.95], [6.35, 1.76, 30.16], [4.93, 0.18, 28.39], [3.72, 4.12, 52.94], [2.3, 2.54, 51.17], [3.72, 4.12, 49.4], [2.34, 2.57, 46.01], [3.76, 4.16, 44.24], [2.34, 2.57, 42.46], [3.75, 4.15, 38.98], [2.33, 2.56, 37.21], [3.75, 4.15, 35.44], [2.35, 2.57, 31.95], [3.77, 4.12, 30.19], [2.37, 2.58, 28.37], [0.27, 2.93, 52.94], [8.33, 1.34, 51.17], [0.28, 2.93, 49.4], [8.37, 1.38, 46.01], [0.32, 2.96, 44.24], [8.37, 1.38, 42.46], [0.31, 2.96, 38.98], [8.36, 1.37, 37.21], [0.31, 2.96, 35.44], [8.39, 1.43, 31.94], [0.35, 2.99, 30.15], [8.4, 1.38, 28.41], [4.58, 7.71, 52.94], [3.16, 6.13, 51.17], [4.58, 7.71, 49.4], [3.2, 6.16, 46.01], [4.62, 7.75, 44.24], [3.21, 6.16, 42.46], [4.61, 7.74, 38.98], [3.19, 6.15, 37.21], [4.61, 7.74, 35.44], [3.19, 6.13, 31.97], [4.6, 7.73, 30.24], [3.22, 6.13, 28.45], [1.14, 6.52, 52.94], [9.19, 4.93, 51.17], [1.14, 6.51, 49.4], [9.23, 4.97, 46.01], [1.18, 6.55, 44.24], [9.23, 4.97, 42.46], [1.17, 6.54, 38.98], [9.22, 4.96, 37.21], [1.17, 6.54, 35.44], [9.25, 4.96, 31.96], [1.17, 6.54, 30.18], [9.25, 4.98, 28.39], [7.16, 5.32, 52.94], [5.74, 3.74, 51.17], [7.16, 5.32, 49.4], [5.79, 3.77, 46.01], [7.2, 5.36, 44.24], [5.79, 3.77, 42.46], [7.19, 5.35, 38.98], [5.78, 3.76, 37.21], [7.19, 5.35, 35.44], [5.81, 3.75, 31.95], [7.23, 5.31, 30.19], [5.79, 3.76, 28.39], [5.44, 11.3, 52.94], [4.02, 9.72, 51.17], [5.44, 11.3, 49.4], [4.07, 9.75, 46.01], [5.48, 11.34, 44.24], [4.07, 9.75, 42.46], [5.47, 11.33, 38.98], [4.06, 9.74, 37.21], [5.47, 11.33, 35.44], [4.07, 9.75, 31.99], [5.46, 11.34, 30.21], [4.1, 9.73, 28.44], [2.0, 10.1, 52.94], [0.58, 8.52, 51.17], [2.0, 10.1, 49.4], [0.62, 8.55, 46.01], [2.04, 10.14, 44.24], [0.62, 8.56, 42.46], [2.03, 10.13, 38.98], [0.61, 8.55, 37.21], [2.03, 10.13, 35.44], [0.64, 8.56, 31.95], [2.08, 10.14, 30.19], [0.67, 8.58, 28.42], [8.02, 8.91, 52.94], [6.61, 7.32, 51.17], [8.02, 8.91, 49.4], [6.65, 7.36, 46.01], [8.06, 8.95, 44.24], [6.65, 7.36, 42.46], [8.05, 8.94, 38.98], [6.64, 7.35, 37.21], [8.05, 8.94, 35.44], [6.68, 7.34, 31.95], [8.09, 8.96, 30.18], [6.62, 7.32, 28.48], [2.86, 0.53, 52.94], [1.44, 12.11, 51.17], [2.86, 0.53, 49.4], [1.48, 12.14, 46.01], [2.9, 0.57, 44.24], [1.48, 12.14, 42.46], [2.89, 0.56, 38.98], [1.47, 12.13, 37.21], [2.89, 0.56, 35.44], [1.52, 12.16, 31.96], [2.93, 0.59, 30.17], [1.49, 12.15, 28.46], [8.88, 12.5, 52.94], [7.47, 10.91, 51.17], [8.88, 12.49, 49.4], [7.51, 10.95, 46.01], [8.92, 12.53, 44.24], [7.51, 10.95, 42.46], [8.91, 12.52, 38.98], [7.5, 10.94, 37.21], [8.91, 12.52, 35.44], [7.52, 10.95, 31.97], [8.94, 12.56, 30.24], [7.52, 11.02, 28.49]], "largest_force_eV_per_A": 0.041}, "notes_on_the_results": {"warnings": ["La₄O₄Se₃'s bare levels, and so the dipole, are those of its partly filled plane, and may be far from a real surface's. So may the line-up, where the crystals hardly bond."]}, "run_times": ["structure search with the learned potential PET-MAD and D3 (242 atoms): 444 s on 16 vCPUs (AMD EPYC).", "r²SCAN+rVV10 potentials and edges of a bulk crystal in our DFT code, 2 runs (6 to 11 atoms): 4 to 9 s each on 16 vCPUs (AMD EPYC).", "HSE06 band edges of a bulk crystal in our DFT code, 2 runs (6 to 11 atoms): 18 to 31 s each on 16 vCPUs (AMD EPYC, Intel Xeon).", "r²SCAN+rVV10 relaxation of a slab in our DFT code, 3 runs (110 to 242 atoms): 149 to 3,569 s each on 16 vCPUs (AMD EPYC, Intel Xeon).", "r²SCAN+rVV10 single point of a slab in our DFT code, 3 runs (110 to 242 atoms): 96 to 723 s each on 16 vCPUs (AMD EPYC)."]}